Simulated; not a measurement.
{"property": "local vibrational modes of a defect", "host": "wurtzite GaN", "formula": "GaN", "defect": "P on a site of N paired with P on a site of N", "symbol": "P_N–P_N", "charge": "+2", "space_group_of_the_host": "P6_3mc", "series": ["Local modes of P on a site of N paired with another defect, in wurtzite GaN", "Local modes of P_N–P_N in wurtzite GaN, by charge", "Local modes of P_N–P_N(+2) across hosts"], "method": "Every value is calculated by DFT, and not measured, in the plane-wave PAW program VASP 6.6.1, and is in the meta-GGA r²SCAN unless it's under another method's name. The cell has 72 sites, on the lattice of r²SCAN in our DFT code, with one mean-value k-point, a cutoff of 500 eV and the PAW files Ga_d_GW, N_GW_new and P_GW. Its charge has a uniform background, and its forces no correction for that. Each run began with a rough one in PBEsol, from neutral atoms, whose mismatch in charge can set off a BRMIX warning there. The form and spin that it starts from were the lowest at this charge in HSE06, in a search of many sites, shapes and spins in our DFT code, on an earlier build, in which this charge is stable for some Fermi levels. That leaves out states whose carrier spreads into the host's bands. Such a search misses a lower form in about 4% of cases. r²SCAN relaxed that start, and moved the light atom (P#1) by ±0.02 Å along three axes. The other force constants began as the perfect supercell's in r²SCAN, with guessed springs for new bonds. Those that a local mode needs were then calculated, by further moves along it, until at least 95% of it lay along calculated moves. That analysis is by our own code. To compare methods, the screened hybrid HSE06 and the GGAs PBEsol and RPBE were each set to relax the defect in that cell, and to move it there along the highest of those modes, up to three (only the highest of a degenerate set), allowing for a small change in their shape. All keep that one lattice. Each method's own would change its values. There is no dispersion term, spin–orbit coupling, temperature or zero-point expansion of the lattice.", "lab_check": "For modes of heavier atoms, r²SCAN passed a check against 45 measured lines in semiconductors, with none in an oxide. It found no mode for one. Its harmonic values of the rest were 2.0% off on average and 9% at worst, and its changes between defects in one host were 8% off, with the right sign in 269 of the 270 that were over 3%. HSE06 was about 2% off, and PBEsol and RPBE 3 to 4% too low. Over both H and heavier atoms, 45 isotope shifts were 4.6% off. Most of the measured lines were read in abstracts, reviews and tables, and no mode in a gap of the host's bands was among them.", "known_error": "In 95 defects in oxides, nitrides and other crystals with wide gaps, a cell of about twice this size changed local modes by 0.5% on average and 2.6% at most, but for one that relaxed otherwise. A 2×2×2 k-mesh changed those of about 120 defects by 0.2% on average and 3% at most. Harder PAW files at 950 eV changed 115 defects' modes by 0.5% on average and 7% at most. Moving every atom changed three defects' by at most 0.2%. A mode near a band's edge can count as local in one cell and not in another, and one can be missed if it's weakly localised, above all in a gap, or if it lies mostly on a displaced neighbour. Under 1,000 cm⁻¹ HSE06's values, which come from its forces, are now and then rough. ", "definitions": "A local mode here lies outside the perfect crystal's phonon bands (over 1% above their top, or in a gap and 2.5% clear of them), and has at least 30% of its kinetic energy on the light atoms and their neighbours. The defect's other atoms may have modes of their own, which are given apart, and only where they were calculated and lie over 2% above the bands. The point group is that of the atoms within about 3 Å of the defect, to 0.05 Å. Modes that it makes degenerate are given as one, at their mean, since the cell's shape and its k-points can split them, and can lower the point group too. Wavenumbers are harmonic unless they're called anharmonic, and are for each element's commonest isotope. Whether a mode shows in infrared absorption or Raman scattering isn't calculated. A light atom's force constants and own wavenumbers are with every other atom held, along its three principal axes, and aren't lines of a spectrum. Its quartiles are those of the wavenumbers among which its kinetic energy along that axis is shared once all atoms move. Inside the host's bands these are rough, since they rest mostly on the perfect crystal's force constants, and are no sharp lines. A small v is a vacancy.", "structure_in_r²SCAN": {"shape": "One P lies 0.43 Å from a 4-fold site of N, with 4 Ga at 2.25 to 2.51 Å and 1 P at 2.33 Å. One P lies 0.44 Å from a 4-fold site of N, with 4 Ga at 2.25 to 2.52 Å and 1 P at 2.33 Å. Those two atoms are 2.33 Å apart.", "point_group": "Cs", "atoms_Å": {"P#1": "0.000 0.000 0.000", "Ga#2": "0.394 -2.057 0.822", "Ga#3": "-1.147 1.565 1.142", "Ga#4": "0.400 0.076 -2.224", "P#5": "-2.332 0.020 -0.004", "Ga#6": "2.110 1.117 0.796", "Ga#7": "-2.728 -2.035 0.816"}, "largest_force_left_eV/Å": 0.005}, "electrons_in_r²SCAN": {"net_spin_μB": 0, "least_gap_within_one_spin_at_the_k_point_eV": 1.86, "energies_of_other_net_spins_above_it_unrelaxed_eV": {"2 μB": 1.84}}, "top_of_the_host's_phonon_bands_in_r²SCAN": "742 cm⁻¹, from the force constants of a perfect cell of 156 sites. Those lack the long-range field of the longest longitudinal optical waves, which may lie higher, or in a gap. Without that field a gap among the optical bands can also close, and a mode in it then isn't listed.", "local_modes": [{"r²SCAN_wavenumber_cm⁻¹": 480, "degeneracy": 1, "lies": "in the gap between the host's phonon bands, from 342 to 538 cm⁻¹", "motion": "It mainly stretches Ga#3–P#1.", "shares_of_its_kinetic_energy": {"P#1": 0.42, "P#5": 0.31, "Ga#3": 0.16}, "moves_for_a_longest_of_1": {"P#1": "0.52 -0.73 -0.45", "Ga#2": "-0.03 0.13 -0.03", "Ga#3": "-0.01 0.34 0.25", "Ga#4": "-0.02 0.02 0.11", "P#5": "-0.49 -0.57 -0.42", "Ga#7": "0.02 0.10 -0.02"}, "changes_of_bonds_with_those_moves": {"P#1–Ga#2": -0.73, "P#1–Ga#3": 1.36, "P#1–Ga#4": -0.61, "P#1–P#5": 1.01}, "direction_of_P#1's_move": "64° from the c axis", "by_method_cm⁻¹": {"r²SCAN": 480, "HSE06": 484, "PBEsol": 467, "RPBE": 474}, "methods'_range_as_%_of_their_mean": 3.6}, {"r²SCAN_wavenumber_cm⁻¹": 448, "degeneracy": 1, "lies": "in the gap between the host's phonon bands, from 342 to 538 cm⁻¹", "shares_of_its_kinetic_energy": {"P#5": 0.41, "P#1": 0.38, "Ga#7": 0.07, "Ga#2": 0.06, "Ga#4": 0.03}, "moves_for_a_longest_of_1": {"P#1": "-0.05 0.65 -0.71", "Ga#2": "0.02 -0.22 0.12", "Ga#4": "-0.01 -0.02 0.18", "P#5": "-0.07 -0.73 0.68", "Ga#7": "0.02 0.24 -0.12"}, "changes_of_bonds_with_those_moves": {"P#1–Ga#2": 1.11, "P#1–Ga#3": -0.1, "P#1–Ga#4": -0.9}, "direction_of_P#1's_move": "42° from the c axis", "by_method_cm⁻¹": {"r²SCAN": 448, "HSE06": 448, "PBEsol": 437, "RPBE": 442}, "methods'_range_as_%_of_their_mean": 2.5}, {"r²SCAN_wavenumber_cm⁻¹": 444, "degeneracy": 1, "lies": "in the gap between the host's phonon bands, from 342 to 538 cm⁻¹", "shares_of_its_kinetic_energy": {"P#1": 0.38, "P#5": 0.37, "Ga#2": 0.06, "Ga#7": 0.06, "Ga#4": 0.05}, "moves_for_a_longest_of_1": {"P#1": "-0.01 0.58 -0.81", "Ga#2": "0.04 -0.23 0.12", "Ga#3": "0.01 -0.02 0.07", "Ga#4": "-0.04 -0.03 0.23", "P#5": "-0.02 0.52 -0.84", "Ga#7": "-0.04 -0.22 0.11"}, "changes_of_bonds_with_those_moves": {"P#1–Ga#2": 1.1, "P#1–Ga#4": -1.05}, "direction_of_P#1's_move": "36° from the c axis", "by_method_cm⁻¹": {"r²SCAN": 444, "HSE06": 442, "PBEsol": 432, "RPBE": 439}, "methods'_range_as_%_of_their_mean": 2.7}, {"r²SCAN_wavenumber_cm⁻¹": 435, "degeneracy": 1, "lies": "in the gap between the host's phonon bands, from 342 to 538 cm⁻¹", "shares_of_its_kinetic_energy": {"P#5": 0.46, "P#1": 0.37, "Ga#4": 0.04, "Ga#3": 0.03, "Ga#7": 0.02}, "moves_for_a_longest_of_1": {"P#1": "0.21 -0.59 -0.65", "Ga#2": "-0.01 0.10 -0.01", "Ga#3": "-0.16 -0.02 -0.01", "Ga#4": "-0.02 0.02 0.19", "P#5": "0.27 0.70 0.66", "Ga#6": "0.05 0.02 0.01", "Ga#7": "-0.02 -0.14 0.03"}, "changes_of_bonds_with_those_moves": {"P#1–Ga#2": -0.44, "P#1–Ga#3": 0.91, "P#1–Ga#4": -0.84, "P#1–Ga#6": 0.34}, "direction_of_P#1's_move": "44° from the c axis"}], "light_atoms_in_r²SCAN": [{"atom": "P#1", "neighbours_Å": {"Ga#2": 2.249, "Ga#3": 2.252, "Ga#4": 2.261, "P#5": 2.332, "Ga#6": 2.517}, "principal_axes": [{"axis": "-0.40 0.78 0.49", "force_constant_eV/Å²": 20.8, "own_wavenumber_cm⁻¹": 428, "quartiles_cm⁻¹": [440, 440, 480]}, {"axis": "-0.01 0.53 -0.85", "force_constant_eV/Å²": 19.3, "own_wavenumber_cm⁻¹": 411, "quartiles_cm⁻¹": [440, 440, 450]}, {"axis": "0.91 0.35 0.21", "force_constant_eV/Å²": 7.72, "own_wavenumber_cm⁻¹": 260, "quartiles_cm⁻¹": [210, 230, 300]}]}], "bonds_by_method_Å": {"mean from P#1 to Ga#2, Ga#3 and Ga#4": {"r²SCAN": 2.254, "HSE06": 2.26, "PBEsol": 2.257, "RPBE": 2.258}}, "host_crystal": {"primitive_cell_Å": ["3.1839 0.0000 0.0000", "-1.5920 2.7574 0.0000", "0.0000 0.0000 5.1846"], "supercell_matrices": {"72 sites": [[-2, 1, 1], [2, -1, 1], [3, 3, 1]]}}, "run_times": ["r²SCAN relaxation, force constants and local modes, in VASP, in the small cell (72 atoms): 3,343 s on 16 vCPUs (AMD EPYC).", "HSE06 relaxation and displacements, in VASP, in the small cell (72 atoms): 2,701 s on 32 vCPUs (AMD EPYC).", "PBEsol relaxation and displacements, in VASP, in the small cell (72 atoms): 469 s on 16 vCPUs (AMD EPYC).", "RPBE relaxation and displacements, in VASP, in the small cell (72 atoms): 498 s on 16 vCPUs (AMD EPYC).", "r²SCAN single point at another spin, in VASP, in the small cell (72 atoms): 313 s on 16 vCPUs (AMD EPYC)."]}